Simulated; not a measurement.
{"formula": "La5InSn2", "space_group": "I4/mcm", "property": "a calculation that gave no result", "of": {"calculation": "magnetocrystalline anisotropy", "settings": {"functional": "r2SCAN", "self-consistent": false}}, "method": {"name": "magnetocrystalline anisotropy, for the crystal as relaxed in r²SCAN", "program": "dft"}, "notes": ["The remaining notes are on the crystal's structure and ground state.", "r²SCAN can give a metal moments that are too large, or that the real one lacks, and can choose the wrong order."], "caution": "The crystal's structure or ground state is in some doubt; see the notes after the results.", "structure": {"cell": {"a": 12.853, "c": 6.41}, "sites": [["La", "4b", 0, 0.5, 0.25], ["La", "16k", 0.0864, 0.2191, 0], ["In", "4a", 0, 0, 0.25], ["Sn", "8h", 0.1598, 0.6598, 0]], "relaxed_in": "r²SCAN", "starting_structure": "a guess, made by putting other elements into another crystal's structure, and relaxing or resizing it with learned potentials"}, "ground_state": {"method": "r²SCAN", "program": "dft", "energy_above_hull_meV_per_atom": 0, "magnetic_order": "ferromagnetic", "kind_of_order_is_decided_in_this_method": false}, "notes_on_the_results": {"notes": ["The anisotropy is not settled, since the spins' response to spin–orbit coupling could not be solved.", "The remaining notes are on the crystal's structure and ground state.", "Learned potentials relaxed some other structures of this formula and put them higher, and DFT didn't calculate them, so one may still be lower.", "The magnetic order is undecided, since the lowest states are too close to rank with confidence."]}, "run_times": {"this_calculation": ["r²SCAN single point with force-theorem magnetic anisotropy, stopped by an error (16 atoms, 81 k-points, spin-polarised): 79 s on 16 vCPUs (AMD EPYC)."]}}